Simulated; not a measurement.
{"formula": "Y6AgSi2S14", "space_group": "P1", "property": "orbital make-up of the electronic states", "method": {"name": "r²SCAN, with Löwdin's projections of the states", "program": "our DFT code", "known_error": "In our tests on 61 crystals, our DFT code and VASP agreed within 0.05 eV on a centre and 1 point on a share nine times in ten, but another choice of orbitals often changes a share by 10 to 60% of itself, and typically moves a centre by 0.1 eV, or by 0.3 for an early metal's d and 0.7 for a metal's p."}, "notes": ["Our DFT code projects the states on free atoms' orbitals, made orthogonal by Löwdin's method, and our own script averages over energy, so counts and shares are approximate.", "A shell's centre is the mean energy of the middle 80% of its filled states, over all its element's atoms, and its marks are the means around their 10% and 90% points. Its count includes its share of the bonds, so a formally empty shell has one too.", "Energies are from the valence-band top, and states are counted down to −12 eV, or −17 for Y 4d, Si 3p and S 3p. A shell may have gaps between its marks, so its centre is a mean and needn't be a level. Weight in a distant band can pull a mark far out, and the centre too.", "The shares of the highest filled and the lowest empty state are means over any states that are degenerate with them. Those within 0.3 eV can differ, since a flatter band nearby can outweigh that state.", "The rest of the states lies in shells that aren't named, such as most elements' outer s, or in no orbital, as between the atoms. Most metals' empty p shells aren't projected on, so their neighbours' counts and shares take in part of that weight.", "The d shell of Y is wide enough to take in part of the neighbours' states, so its weight in the filled states can be too high.", "The remaining notes are on the crystal's structure and ground state.", "r²SCAN can choose the wrong magnetic order, or give one to a crystal that really has none."], "caution": "The crystal's structure or ground state is in some doubt; see the notes after the results.", "values": {"filled_shells": {"Ag 4d": {"electrons_per_atom": 9.6, "centre_eV": -4.19, "lower_mark_eV": -5.1, "upper_mark_eV": -1.9}, "Y 4d": {"electrons_per_atom": 1.7, "centre_eV": null, "lower_mark_eV": null, "upper_mark_eV": -1.3}, "Si 3p": {"electrons_per_atom": 2.2, "centre_eV": null, "lower_mark_eV": null, "upper_mark_eV": -3.0}, "S 3p": {"electrons_per_atom": 4.7, "centre_eV": -2.71, "lower_mark_eV": -5.1, "upper_mark_eV": -1.0}}, "shares_within_0.3_eV_of_the_valence_band_top_percent": {"S 3p": 76, "Ag 4d": 15, "Y 4d": 6, "the rest": 4}, "shares_within_0.3_eV_of_the_conduction_band_bottom_percent": {"S 3p": 70, "Ag 4d": 19, "Y 4d": 7, "the rest": 4}, "shares_of_the_highest_filled_state_percent": {"S 3p": 79, "Ag 4d": 12, "Y 4d": 5, "the rest": 4}, "shares_of_the_lowest_empty_state_percent": {"S 3p": 69, "Ag 4d": 19, "Y 4d": 9, "the rest": 3}}, "structure": {"cell": {"a": 5.661, "b": 9.808, "c": 9.915, "alpha": 60.73, "beta": 89.61, "gamma": 89.96}, "sites": [["Ag", "1a", 0, 0, 0], ["Y", "1a", 0.2219, 0.2331, 0.6389], ["Y", "1a", 0.224, 0.125, 0.23], ["Y", "1a", 0.2253, 0.6437, 0.1308], ["Y", "1a", 0.7217, 0.7694, 0.3637], ["Y", "1a", 0.7229, 0.8758, 0.7731], ["Y", "1a", 0.7258, 0.3546, 0.8724], ["Si", "1a", 0.1326, 0.6682, 0.6684], ["Si", "1a", 0.638, 0.3315, 0.3329], ["S", "1a", 0.0081, 0.3348, 0.331], ["S", "1a", 0.2379, 0.2541, 0.9099], ["S", "1a", 0.2402, 0.9118, 0.8369], ["S", "1a", 0.2552, 0.8296, 0.2689], ["S", "1a", 0.4871, 0.1053, 0.4746], ["S", "1a", 0.4869, 0.4801, 0.4108], ["S", "1a", 0.4907, 0.4133, 0.1084], ["S", "1a", 0.503, 0.6651, 0.6724], ["S", "1a", 0.7434, 0.1711, 0.7322], ["S", "1a", 0.7585, 0.0917, 0.1609], ["S", "1a", 0.7586, 0.7476, 0.0963], ["S", "1a", 0.9831, 0.587, 0.8928], ["S", "1a", 0.9835, 0.8942, 0.5266], ["S", "1a", 0.9842, 0.5216, 0.5878]], "relaxed_in": "r²SCAN", "starting_structure": "a guess, made by putting other elements into another crystal's structure, and relaxing or resizing it with learned potentials"}, "ground_state": {"method": "r²SCAN", "program": "our DFT code", "energy_above_hull_meV_per_atom": 20, "magnetic_order": "antiferromagnetic"}, "notes_on_the_results": {"notes": ["Part of Y 4d lies far down, among the s bands, which pull its lower mark down to −12.1 eV, and can pull its centre too, which comes out at −3.84 eV, so neither is given as a value.", "Part of Si 3p lies far down, among the s bands, which pull its lower mark down to −13.1 eV, and can pull its centre too, which comes out at −7.44 eV, so neither is given as a value.", "The remaining notes are on the crystal's structure and ground state.", "The crystal's relaxation began in space group P3 with 23 atoms in the primitive cell, and didn't keep that symmetry.", "In r²SCAN, a gap as narrow as this crystal's is often half the real one, or less."]}, "run_times": {"this_property": ["Our DFT code, r²SCAN single point with density of states (46 atoms, 45 k-points, 240-point k-mesh for the density of states, spin-polarised): 21 min on 16 vCPUs (AMD EPYC)."]}}